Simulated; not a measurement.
{"material": "C2/m TaSb₂(20-1) on P6₃/mmc BN(0001)", "family": "metals on semiconductors and insulators", "design": {"substrate": "BN", "film": "TaSb2", "fit": 1}, "method": "One abrupt interface between two stoichiometric slabs in vacuum, at 0 K, with the film strained to the substrate. Indices are on the axes of each space group's standard setting. Each crystal was relaxed beforehand in r²SCAN+rVV10 in VASP. The learned potential PET-MAD ranked its faces and endings, and with D3 chose the arrangement, and but for magnetic metals and some other magnets set the film's thinning and inner displacements and each slab's far face, which DFT holds as they are. r²SCAN+rVV10 in our DFT code (PAW, 480 eV, dipole correction) relaxed up to 6 Å on each side of the interface, and the same atoms of each slab alone, for up to three pairs of endings. The values are those of the pair with the highest work of separation less the cost of its two cuts, which is the potential's less what the bare slabs gain in DFT. Band edges are those of the unstrained bulk crystals in HSE06, plus any spin–orbit shift from r²SCAN in VASP, lined up by the atoms' potentials in each slab's middle, and followed to the interface along any field there.", "check_against_measurements": {"summary": "The barriers were compared with published measurements on 249 pairs, whatever face was measured and with a pair's two barriers related by its measured gap, and were 0.45 eV off for electrons and 0.53 for holes (root mean square), with the largest misses on wide gaps. Their differences between two substrates under one metal beat predicting none, though for electrons only narrowly without the gaps of over 5 eV, but those between two metals on one substrate didn't: they were 0.44 eV off against 0.38, though 70% of those measured at 0.2 eV or more had the right sign. The works were compared with those of 62 pairs, mostly from liquid drops on ceramics or glass and then raised by 28% (the median by which the solid metals' calculated surface energies exceed their liquids' measured surface tensions), and were 0.76 J/m² too high on average, most of all on nitrides, SiC and diamond, and their differences were worse than predicting none (1.04 against 0.54 J/m²). The dipole is unchecked. Where two metals' barriers were calculated to differ by 0.65 eV or more, the measured difference was typically a third of that, so a ranking of metals is the calculation's, and may not hold in real contacts. The 25 electron barriers that were calculated at 0.6 eV or less, with 1.5 eV or more for holes, were 0.5 eV too low on average. About a fifth of the library was added after this comparison: most of its magnets, ordered alloys and semimetals, every crystal of over 24 atoms, and those with Pr, Nd or a noble gas. Eleven electron barriers with those metals, seven of them Cr's, were then 0.77 eV off, or 0.43 without Cr on BN, which was 2.2 eV too low. Three more were stopped unfinished.", "properties": {"electron barrier": {"bar": "missed, with an error in a change of substrate of 0.63 eV, against a bar of 0.40 and 1.31 for predicting no change", "least_change_taken_as_resolved": "0.65 eV"}, "hole barrier": {"bar": "missed, with an error in a change of substrate of 0.80 eV, against a bar of 0.40 and 1.71 for predicting no change", "least_change_taken_as_resolved": "0.8 eV"}}, "failed": {"a barrier's change between two metals on one substrate": "an error of 0.44 eV, against a bar of 0.40 and 0.38 for predicting no change", "work of separation": "an error in a change of 1.04 J/m², against a bar of 0.45 and 0.54 for predicting no change"}}, "known_limit": "Against measurements of liquid metals on crystals with a gap, this method's works of separation did worse than predicting no change. They are those of ideal, clean faces, and can be many times the measured ones, above all on diamond, SiC and nitrides.", "warnings": ["Nothing tests how far the two crystals would react in time, or whether this interface could be grown. Other faces, endings or oxygen contents can give very different values."], "caution": "Some of these results are doubtful; see the notes after them.", "substrate": {"formula": "BN", "space_group": "P6_3/mmc", "lattice_lengths_A": [2.502, 2.502, 6.471], "face": "(0001)", "cells_in_the_ending": 1, "outer_planes_before_relaxing": "BN, BN at 3.2 Å", "on_the_relaxed_bare_face": "each element's outermost atom lies at a depth of 0.0 Å for B and 0.0 Å for N", "hse06_gap_eV": 5.52, "r2scan_rvv10_gap_without_spin_orbit_coupling_eV": 4.72, "spin_orbit_coupling_included": false, "bare_ionisation_energy_eV": 6.58, "bare_electron_affinity_eV": 1.07}, "film": {"formula": "TaSb2", "space_group": "C2/m", "lattice_lengths_A": [10.245, 3.672, 8.328], "face": "(20-1)", "cells_in_the_ending": 1, "outer_planes_before_relaxing": "Sb, Sb at 0.3 Å, Ta at 1.0 Å, Ta at 2.1 Å", "on_the_relaxed_bare_face": "each element's outermost atom lies at a depth of 0.0 Å for Sb and 1.0 Å for Ta", "note": "The lattice lengths are the unstrained crystal's, and the bare levels the strained film's.", "bare_work_function_eV": 5.0}, "fit": "3 cells of TaSb₂(20-1) on 14 of BN(0001), with [1-32] along [01-10], in 75.9 Å² and 222 atoms; the film is strained by +0.1% and −4.8% in the plane and +1.9% along its normal", "values": {"electron_barrier_eV": 3.54, "hole_barrier_eV": 1.98, "work_of_separation_J_per_m2": 0.34, "shortest_distance_across_A": 3.64, "interface_dipole_eV": 0.39}, "standard_errors": {}, "definitions": {"electron_barrier_eV": "The substrate's conduction edge less the Fermi level.", "hole_barrier_eV": "The Fermi level less the substrate's valence edge.", "work_of_separation_J_per_m2": "The energy to part the interface into two relaxed slabs, with the film still strained.", "shortest_distance_across_A": "The shortest distance between an atom of the substrate and one of the film.", "interface_dipole_eV": "How far joining raises the film's levels against the substrate's, from where a common vacuum level puts them."}, "search": ["the learned potential PET-MAD, with D3's dispersion, relaxed 32 placings, and has a work of separation of 0.37 J/m² for this one", "BN ends, before relaxing and in one cell of its face, in BN, BN at 3.2 Å", "TaSb₂ ends, before relaxing and in one cell of its face, in Sb, Sb at 0.3 Å, Ta at 1.0 Å, Ta at 2.1 Å"], "other_endings": [], "bonding": "shortest distance across 3.64 Å (Sb–B, the film's atom first); contacts within 1.17 times their covalent radii and 0.7 Å of both atoms' shortest: none", "structure": {"cell_A": [[-7.507, -4.334, 0.0], [2.502, -8.668, 0.0], [0.0, 0.0, 48.0]], "symbols": "B N B N B N B N B N B N B N B N B N B N B N B N B N B N B N B N B N B N B N B N B N B N B N B N B N B N B N B N B N B N B N B N B N B N B N B N B N B N B N B N B N B N B N B N B N B N B N B N B N B N B N B N B N B N B N B N B N B N B N B N B N B N B N B N B N B N B N B N B N B N B N B N B N B N B N B N B N B N B N B N B N B N B N B N Sb Sb Ta Ta Sb Sb Sb Sb Ta Ta Sb Sb Sb Sb Ta Ta Sb Sb Sb Sb Ta Ta Sb Sb Sb Sb Ta Ta Sb Sb Sb Sb Ta Ta Sb Sb Sb Sb Ta Ta Sb Sb Sb Sb Ta Ta Sb Sb Sb Sb Ta Ta Sb Sb", "substrate_atoms": 168, "positions_from_the_learned_potential_A": [[-3.74, -9.39, 7.28], [-2.49, -10.11, 7.28], [-2.51, -10.12, 10.61], [-3.76, -9.4, 10.61], [-3.75, -9.39, 13.97], [-2.5, -10.11, 13.97], [-2.5, -10.11, 17.21], [-3.75, -9.39, 17.21], [-3.75, -9.39, 20.56], [-2.5, -10.11, 20.56], [-2.51, -10.11, 23.87], [-3.76, -9.39, 23.89], [-4.99, -7.22, 7.28], [-3.74, -7.95, 7.28], [-3.76, -7.96, 10.61], [-5.01, -7.23, 10.61], [-5.0, -7.22, 13.97], [-3.75, -7.95, 13.97], [-3.75, -7.95, 17.21], [-5.0, -7.22, 17.21], [-5.0, -7.22, 20.56], [-3.75, -7.94, 20.56], [-3.76, -7.94, 23.88], [-5.01, -7.22, 23.89], [-6.24, -5.06, 7.28], [-4.99, -5.78, 7.28], [-5.01, -5.79, 10.61], [-6.27, -5.07, 10.61], [-6.26, -5.06, 13.97], [-5.0, -5.78, 13.97], [-5.0, -5.78, 17.21], [-6.26, -5.06, 17.21], [-6.25, -5.05, 20.56], [-5.0, -5.78, 20.56], [-5.01, -5.78, 23.86], [-6.26, -5.06, 23.83], [-2.49, -7.22, 7.28], [-1.23, -7.95, 7.28], [-1.26, -7.96, 10.61], [-2.51, -7.23, 10.61], [-2.5, -7.22, 13.97], [-1.25, -7.95, 13.97], [-1.25, -7.95, 17.21], [-2.5, -7.22, 17.21], [-2.5, -7.22, 20.56], [-1.25, -7.94, 20.56], [-1.26, -7.95, 23.86], [-2.51, -7.22, 23.84], [-3.74, -5.06, 7.28], [-2.49, -5.78, 7.28], [-2.51, -5.79, 10.61], [-3.76, -5.07, 10.61], [-3.75, -5.06, 13.97], [-2.5, -5.78, 13.97], [-2.5, -5.78, 17.21], [-3.75, -5.06, 17.21], [-3.75, -5.05, 20.56], [-2.5, -5.78, 20.56], [-2.51, -5.78, 23.86], [-3.76, -5.06, 23.87], [-4.99, -2.89, 7.28], [-3.74, -3.61, 7.28], [-3.76, -3.62, 10.61], [-5.01, -2.9, 10.61], [-5.0, -2.89, 13.97], [-3.75, -3.61, 13.97], [-3.75, -3.61, 17.21], [-5.0, -2.89, 17.21], [-2.5, -11.55, 20.56], [-3.75, -3.61, 20.56], [-3.76, -3.61, 23.86], [-2.51, -11.56, 23.86], [0.02, -7.22, 7.28], [1.27, -7.95, 7.28], [1.24, -7.96, 10.61], [-0.01, -7.23, 10.61], [-0.0, -7.22, 13.97], [1.25, -7.95, 13.97], [1.25, -7.95, 17.21], [-0.0, -7.22, 17.21], [0.0, -7.22, 20.56], [1.25, -7.94, 20.56], [1.24, -7.95, 23.89], [-0.01, -7.22, 23.87], [-1.23, -5.06, 7.28], [0.02, -5.78, 7.28], [-0.01, -5.79, 10.61], [-1.26, -5.07, 10.61], [-1.25, -5.06, 13.97], [-0.0, -5.78, 13.97], [-0.0, -5.78, 17.21], [-1.25, -5.06, 17.21], [-1.25, -5.06, 20.56], [0.0, -5.78, 20.56], [-0.01, -5.78, 23.87], [-1.26, -5.06, 23.86], [-2.49, -2.89, 7.28], [-1.23, -3.61, 7.28], [-1.26, -3.62, 10.61], [-2.51, -2.9, 10.61], [-2.5, -2.89, 13.97], [-1.25, -3.61, 13.97], [-1.25, -3.61, 17.21], [-2.5, -2.89, 17.21], [-2.5, -2.89, 20.56], [-1.25, -3.61, 20.56], [-1.26, -3.61, 23.88], [-2.51, -2.89, 23.86], [-1.23, -9.39, 7.28], [-2.49, -1.44, 7.28], [-2.51, -1.45, 10.61], [-1.26, -9.4, 10.61], [-1.25, -9.39, 13.97], [-0.0, -10.11, 13.97], [-0.0, -10.11, 17.21], [-1.25, -9.39, 17.21], [-1.25, -9.39, 20.56], [-2.5, -1.44, 20.56], [-0.01, -10.11, 23.88], [-1.26, -9.39, 23.87], [1.27, -5.06, 7.28], [-4.99, -10.11, 7.28], [-5.01, -10.12, 10.61], [1.24, -5.07, 10.61], [1.25, -5.06, 13.97], [-5.0, -10.11, 13.97], [-5.0, -10.11, 17.21], [1.25, -5.06, 17.21], [1.25, -5.05, 20.56], [-5.0, -10.11, 20.56], [-5.01, -10.11, 23.89], [1.24, -5.06, 23.88], [0.02, -2.89, 7.28], [-6.24, -7.95, 7.28], [-6.27, -7.96, 10.61], [-0.01, -2.9, 10.61], [-0.0, -2.89, 13.97], [-6.26, -7.95, 13.97], [-6.26, -7.95, 17.21], [-0.0, -2.89, 17.21], [0.0, -2.89, 20.56], [-6.25, -7.94, 20.56], [-6.26, -7.95, 23.89], [-0.01, -2.89, 23.89], [-1.23, -0.72, 7.28], [0.02, -1.44, 7.28], [-0.01, -1.45, 10.61], [-1.26, -0.73, 10.61], [-1.25, -0.72, 13.97], [-0.0, -1.44, 13.97], [-0.0, -1.44, 17.21], [-1.25, -0.72, 17.21], [1.25, -9.39, 20.56], [0.0, -1.44, 20.56], [-0.01, -1.45, 23.88], [1.24, -9.39, 23.89], [-4.99, -11.56, 7.28], [-6.24, -3.61, 7.28], [-6.27, -3.62, 10.61], [-5.01, -11.57, 10.61], [-5.0, -11.56, 13.97], [-3.75, -12.28, 13.97], [-3.75, -12.28, 17.21], [-5.0, -11.56, 17.21], [-5.0, -11.55, 20.56], [-3.75, -12.28, 20.56], [-3.76, -12.28, 23.86], [-5.01, -11.56, 23.88], [-6.75, -5.75, 40.72], [-2.77, -10.68, 40.5], [-4.38, -4.68, 39.58], [-2.01, -8.63, 38.46], [-3.62, -2.57, 37.91], [-6.28, -4.61, 37.48], [-5.31, -7.03, 35.54], [-3.82, -3.3, 35.22], [-6.24, -4.47, 34.56], [-0.57, -9.92, 33.37], [-3.0, -11.09, 32.72], [-4.84, -5.91, 32.4], [-0.53, -9.78, 30.46], [-3.2, -11.83, 30.03], [-4.81, -5.76, 29.45], [-2.45, -9.73, 28.38], [-4.05, -3.67, 27.45], [-6.77, -5.82, 27.26], [-3.41, -7.19, 40.72], [-1.94, -3.45, 40.5], [-1.05, -6.13, 39.58], [-1.18, -1.41, 38.46], [-0.29, -4.02, 37.91], [-2.95, -6.05, 37.48], [-1.98, -8.48, 35.54], [-0.48, -4.75, 35.22], [-2.91, -5.91, 34.56], [0.26, -2.7, 33.37], [-2.17, -3.86, 32.72], [-1.5, -7.36, 32.4], [0.3, -2.56, 30.46], [-2.37, -4.61, 30.03], [-1.47, -7.2, 29.44], [-1.62, -2.52, 28.39], [-0.71, -5.12, 27.46], [-3.44, -7.25, 27.26], [-0.08, -8.63, 40.72], [1.4, -4.9, 40.5], [-5.22, -11.9, 39.58], [-5.35, -7.19, 38.46], [-4.46, -9.8, 37.91], [0.39, -7.5, 37.48], [-1.14, -1.25, 35.54], [-4.65, -10.53, 35.22], [0.43, -7.36, 34.56], [-3.91, -8.48, 33.37], [1.17, -5.31, 32.72], [1.83, -8.8, 32.4], [-3.87, -8.33, 30.46], [0.97, -6.06, 30.03], [1.87, -8.65, 29.44], [-5.79, -8.29, 28.39], [-4.88, -10.89, 27.46], [-0.08, -8.7, 27.26]], "relaxed_positions_A": [[-3.74, -9.39, 7.28], [-2.49, -10.11, 7.28], [-2.51, -10.12, 10.61], [-3.76, -9.4, 10.61], [-3.75, -9.39, 13.97], [-2.5, -10.11, 13.97], [-2.5, -10.11, 17.21], [-3.75, -9.39, 17.21], [-3.76, -9.39, 20.52], [-2.51, -10.11, 20.52], [-2.5, -10.11, 23.82], [-3.76, -9.39, 23.83], [-4.99, -7.22, 7.28], [-3.74, -7.95, 7.28], [-3.76, -7.96, 10.61], [-5.01, -7.23, 10.61], [-5.0, -7.22, 13.97], [-3.75, -7.95, 13.97], [-3.75, -7.95, 17.21], [-5.0, -7.22, 17.21], [-5.01, -7.22, 20.52], [-3.76, -7.95, 20.52], [-3.76, -7.95, 23.82], [-5.01, -7.23, 23.82], [-6.24, -5.06, 7.28], [-4.99, -5.78, 7.28], [-5.01, -5.79, 10.61], [-6.27, -5.07, 10.61], [-6.26, -5.06, 13.97], [-5.0, -5.78, 13.97], [-5.0, -5.78, 17.21], [-6.26, -5.06, 17.21], [-6.26, -5.05, 20.52], [-5.01, -5.78, 20.52], [-5.01, -5.78, 23.8], [-6.26, -5.06, 23.79], [-2.49, -7.22, 7.28], [-1.23, -7.95, 7.28], [-1.26, -7.96, 10.61], [-2.51, -7.23, 10.61], [-2.5, -7.22, 13.97], [-1.25, -7.95, 13.97], [-1.25, -7.95, 17.21], [-2.5, -7.22, 17.21], [-2.51, -7.22, 20.52], [-1.26, -7.95, 20.52], [-1.25, -7.95, 23.8], [-2.5, -7.23, 23.79], [-3.74, -5.06, 7.28], [-2.49, -5.78, 7.28], [-2.51, -5.79, 10.61], [-3.76, -5.07, 10.61], [-3.75, -5.06, 13.97], [-2.5, -5.78, 13.97], [-2.5, -5.78, 17.21], [-3.75, -5.06, 17.21], [-3.76, -5.06, 20.52], [-2.51, -5.78, 20.52], [-2.5, -5.78, 23.8], [-3.76, -5.06, 23.8], [-4.99, -2.89, 7.28], [-3.74, -3.61, 7.28], [-3.76, -3.62, 10.61], [-5.01, -2.9, 10.61], [-5.0, -2.89, 13.97], [-3.75, -3.61, 13.97], [-3.75, -3.61, 17.21], [-5.0, -2.89, 17.21], [-2.51, -11.56, 20.52], [-3.76, -3.61, 20.52], [-3.76, -3.62, 23.81], [-2.5, -11.56, 23.81], [0.02, -7.22, 7.28], [1.27, -7.95, 7.28], [1.24, -7.96, 10.61], [-0.01, -7.23, 10.61], [0.0, -7.22, 13.97], [1.25, -7.95, 13.97], [1.25, -7.95, 17.21], [0.0, -7.22, 17.21], [-0.0, -7.22, 20.52], [1.25, -7.94, 20.52], [1.25, -7.95, 23.8], [-0.0, -7.23, 23.8], [-1.23, -5.06, 7.28], [0.02, -5.78, 7.28], [-0.01, -5.79, 10.61], [-1.26, -5.07, 10.61], [-1.25, -5.06, 13.97], [0.0, -5.78, 13.97], [0.0, -5.78, 17.21], [-1.25, -5.06, 17.21], [-1.25, -5.06, 20.52], [-0.0, -5.78, 20.52], [-0.0, -5.78, 23.81], [-1.25, -5.06, 23.79], [-2.49, -2.89, 7.28], [-1.23, -3.61, 7.28], [-1.26, -3.62, 10.61], [-2.51, -2.9, 10.61], [-2.5, -2.89, 13.97], [-1.25, -3.61, 13.97], [-1.25, -3.61, 17.21], [-2.5, -2.89, 17.21], [-2.51, -2.89, 20.52], [-1.25, -3.61, 20.52], [-1.25, -3.61, 23.82], [-2.5, -2.89, 23.83], [-1.23, -9.39, 7.28], [-2.49, -1.44, 7.28], [-2.51, -1.45, 10.61], [-1.26, -9.4, 10.61], [-1.25, -9.39, 13.97], [0.0, -10.11, 13.97], [0.0, -10.11, 17.21], [-1.25, -9.39, 17.21], [-1.25, -9.39, 20.52], [-2.51, -1.44, 20.52], [-0.0, -10.11, 23.83], [-1.25, -9.39, 23.82], [1.27, -5.06, 7.28], [-4.99, -10.11, 7.28], [-5.01, -10.12, 10.61], [1.24, -5.07, 10.61], [1.25, -5.06, 13.97], [-5.0, -10.11, 13.97], [-5.0, -10.11, 17.21], [1.25, -5.06, 17.21], [1.25, -5.05, 20.52], [-5.01, -10.11, 20.52], [-5.01, -10.12, 23.82], [1.25, -5.06, 23.83], [0.02, -2.89, 7.28], [-6.24, -7.95, 7.28], [-6.27, -7.96, 10.61], [-0.01, -2.9, 10.61], [0.0, -2.89, 13.97], [-6.26, -7.95, 13.97], [-6.26, -7.95, 17.21], [0.0, -2.89, 17.21], [-0.0, -2.89, 20.52], [-6.26, -7.94, 20.52], [-6.26, -7.95, 23.83], [-0.0, -2.89, 23.82], [-1.23, -0.72, 7.28], [0.02, -1.44, 7.28], [-0.01, -1.45, 10.61], [-1.26, -0.73, 10.61], [-1.25, -0.72, 13.97], [0.0, -1.44, 13.97], [0.0, -1.44, 17.21], [-1.25, -0.72, 17.21], [1.25, -9.39, 20.52], [-0.0, -1.44, 20.52], [-0.0, -1.45, 23.81], [1.25, -9.39, 23.82], [-4.99, -11.56, 7.28], [-6.24, -3.61, 7.28], [-6.27, -3.62, 10.61], [-5.01, -11.57, 10.61], [-5.0, -11.56, 13.97], [-3.75, -12.28, 13.97], [-3.75, -12.28, 17.21], [-5.0, -11.56, 17.21], [-5.01, -11.56, 20.52], [-3.76, -12.28, 20.52], [-3.75, -12.28, 23.79], [-5.0, -11.56, 23.79], [-6.77, -5.79, 40.82], [-2.79, -10.72, 40.6], [-4.4, -4.72, 39.69], [-2.03, -8.68, 38.57], [-3.64, -2.62, 38.02], [-6.3, -4.65, 37.59], [-5.33, -7.08, 35.64], [-3.83, -3.35, 35.32], [-6.26, -4.51, 34.67], [-0.59, -9.97, 33.48], [-3.02, -11.13, 32.83], [-4.86, -5.96, 32.51], [-0.56, -9.81, 30.5], [-3.22, -11.82, 30.1], [-4.82, -5.76, 29.55], [-2.48, -9.74, 28.39], [-4.06, -3.68, 27.44], [-6.75, -5.7, 27.4], [-3.43, -7.23, 40.82], [-1.96, -3.5, 40.6], [-1.06, -6.17, 39.69], [-1.2, -1.45, 38.57], [-0.31, -4.06, 38.02], [-2.97, -6.1, 37.59], [-2.0, -8.52, 35.64], [-0.5, -4.79, 35.32], [-2.93, -5.96, 34.67], [0.24, -2.74, 33.48], [-2.19, -3.91, 32.83], [-1.52, -7.4, 32.51], [0.27, -2.59, 30.5], [-2.39, -4.6, 30.1], [-1.48, -7.21, 29.55], [-1.65, -2.52, 28.39], [-0.73, -5.12, 27.45], [-3.41, -7.14, 27.4], [-0.1, -8.68, 40.82], [1.38, -4.94, 40.6], [-5.23, -11.95, 39.69], [-5.37, -7.23, 38.57], [-4.48, -9.84, 38.02], [0.37, -7.54, 37.59], [-1.16, -1.3, 35.64], [-4.67, -10.57, 35.32], [0.41, -7.4, 34.67], [-3.93, -8.52, 33.48], [1.15, -5.35, 32.83], [1.81, -8.85, 32.51], [-3.9, -8.37, 30.5], [0.95, -6.05, 30.1], [1.86, -8.65, 29.55], [-5.82, -8.3, 28.39], [-4.89, -10.9, 27.45], [-0.07, -8.58, 27.4]], "largest_force_eV_per_A": 0.06}, "notes_on_the_results": {"warnings": ["TaSb₂ has few states at its Fermi level, which its faces, strain or doping can therefore move, and it's calculated without spin–orbit coupling."]}, "run_times": ["structure search with the learned potential PET-MAD and D3 (222 atoms): 730 s on 16 vCPUs (AMD EPYC).", "r²SCAN+rVV10 potentials and edges of a bulk crystal in our DFT code (4 atoms): 3 s on 16 vCPUs (AMD EPYC).", "HSE06 band edges of a bulk crystal in our DFT code (4 atoms): 4 s on 16 vCPUs (AMD EPYC).", "r²SCAN+rVV10 relaxation of a slab in our DFT code, 3 runs (54 to 222 atoms): 49 to 510 s each on 16 vCPUs (AMD EPYC, Intel Xeon).", "r²SCAN+rVV10 single point of a slab in our DFT code (222 atoms): 497 s on 60 vCPUs (AMD EPYC).", "r²SCAN+rVV10 single point of a slab in our DFT code, 2 runs (54 to 168 atoms): 316 to 427 s each on 16 vCPUs (Intel Xeon)."]}